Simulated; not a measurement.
{"film": "amorphous In–Si oxide (In:Si = 5:1)", "defect": "an oxygen vacancy", "series": "Oxygen vacancies in amorphous In–Si oxide (In:Si = 5:1), from site to site", "method": "Plane-wave PAW DFT in our DFT code, at the one k-point (¼, ¼, ¼) and at the film's own fixed lattice. r²SCAN found the structures, with the middle of a smooth cutoff at 330 eV in the searches and then at 540 eV. HSE06, DD-PBE0 and HISS are single points at those structures, at 510 eV. DD-PBE0 has 1/ε∞ = 0.274 of exact exchange, by the film's calculated ε∞, and HISS is a double range-separated hybrid. An even number of electrons was relaxed without spin, and then tested for a lower magnetic state in r²SCAN, but in the hybrids only at saddles with a narrow gap. \"HSE06, relaxed\" is no single point, but has each structure converged again in HSE06. At each charge DFT relaxed starting structures about the site, and for a full shell that stayed there a learned potential proposed more. The lowest form at the site was taken, which needn't be the lowest in the cell. Where hops were searched, it then settled, step by step, into any lower minimum that it reaches with its electrons kept, either over less than 0.2 eV or, if that minimum is no hop away, by a way no higher than its lowest hop. Values are for the settled form unless they say otherwise. A vacancy lies at that O site of the perfect film which is left over when all O are matched to those by the least movement, so it can move while trapped electrons stay on some of the same metals. An ionised one often settles at another site, and its main level then includes that move. Annealing, which wasn't done, would let an ionised one find lower sites and the glass close up further about it, and so raise its levels. Where no other start held two electrons, some moved metals or an O by 1 to 3 Å to make room for them, and how fast such a form arises is unknown. A hop moves an O or H by over 1.5 Å to another site, or changes what an H is bonded to. It keeps any trapped electrons at every minimum and saddle on its way, and in r²SCAN has a barrier back of at least 0.15 eV. Its barrier is r²SCAN's highest saddle over the start, with no zero-point energy or correction for images. Where it has several, those within 0.1 eV of that one were tested too, and some lower ones, as where its prefactor is large. Its rate adds the waiting time over any of them that lengthens the wait by a quarter or more in some method. An untested one may still be the slowest. A rate is along that one way, and counts no time in any minimum but the start. A hop's end may fall further. A single hop may be undone, so these aren't the activation energies of diffusion. Climbing-image nudged elastic bands (NEBs) ran towards the likeliest neighbouring minima. A saddle was sought at each hump, and any that converged was relaxed down both sides, until saddles, or NEBs with no hump, joined the two ends, or a few rounds had run. The lowest hops found are given, with each sort of end in turn. Rates are from harmonic transition-state theory with quantum modes and no thermal expansion, times Skodje and Truhlar's tunnelling factor for a parabolic barrier. A prefactor is one saddle's rate divided by exp(−barrier/kT), so it includes the zero-point energy, which the barrier leaves out. Every method's rate has r²SCAN's prefactor, in which any other mode within 15 cm⁻¹ of zero counts as 15. The modes are the whole cell's, at the lower cutoff. Structures and charges are r²SCAN's. A metal counts as bonded to O and to H within 2.65 and 2.45 Å for In and 2.15 and 1.95 Å for Si. A bond to O is broken or made if it passes that by 0.15 Å on both sides. Coordinates are in Å from the O, the vacant site, the H or the middle of two H.", "film's_making": "The film is modelled by 6 cubic and periodic cells of 155 atoms, with no surface and no hydrogen of their own. They're fully oxidised (In at +3, Si at +4), so no cation dopes them, and they have no carriers. A learned potential cooled each from a melt, at 30 K/ps from 1,900 to 700 K, at no pressure. Its cations began mixed at random, and cells so small can't show whether they would separate. r²SCAN relaxed the cells to zero pressure, though a cube keeps a shear stress, mostly of 1 to 2 GPa, and aged them: it put a vacancy (neutral, and +2) or a proton at each O, or a hydride beside each metal atom, relaxed, undid that and relaxed again, and kept forms that were over 0.04 eV lower with no O–O or metal–metal bond. A wider search can still find lower ones. A sputtered or ALD film isn't made so, and its structure may differ.", "known_errors": "A random sample of defects was repeated, across some tens of amorphous oxides of In or Sn with various other cations. At the same structures, 55 r²SCAN barriers differed in VASP by 0.04 eV (root mean square; 5% of their mean). Against the RPA at the same structures, 227 barriers differed by 14% of their mean in r²SCAN, 8% in HSE06, 7% in DD-PBE0 and 18% in HISS (root mean squares). On average r²SCAN's were 7% lower, and HISS's 7% higher. The following tests are of the same methods in amorphous In–Ga–Zn oxides, and not in this film. At 34 sites r²SCAN's search was repeated with twice the effort and another seed. Of their 50 lowest barriers, 37 stayed within 0.05 eV. The rest moved by a median of 24%, and three several-fold, mostly as the defect began in another form. At the full cutoff and with opposite finite differences, 12 hops' r²SCAN prefactors moved by 0.08 of a decade (root mean square; 20%), but the harmonic approximation itself wasn't tested. Converged again in cells eight times as large, in r²SCAN at the lower cutoff, 61 barriers moved by 0.10 eV (root mean square; 12% of their mean), and most where the defect rearranges the film widely. Nine more had saddles whose filled level lay over r²SCAN's conduction edge or within 0.3 eV of it, and at least four of those ionised. Even with their electrons kept at the defect, the nine fell by 25% on average (17% in HSE06 at those structures), and two by over 75%. ", "lab_check": "Nothing that this method gives for defects in this film has been checked against measurements. Against six measured amorphous oxides with Sn or Mg, HSE06's gaps were on average 31% too narrow, and HISS's and DD-PBE0's 12 and 15% off (root mean squares). What follows is of the same method in oxides of In, Ga and Zn alone. We found no measured barrier or rate that is known to be this defect's, so these values are unchecked. Models of films' anneals and transistors' drift that were built on like calculations have missed their tests against measurements.", "cell": {"atoms": "In50 Si10 O95", "side_Å": 12.6, "film's_density_g/cm³": 6.14}, "site": "cell 1, site 68 (In2Si), an O that was chosen at random, apart from its cell's others", "charges": [{"charge": "+2", "start": {"vacant_O_site_in_the_perfect_film": {"its_metals_(and_how_many_O_each_has)": "Si at 1.61 Å (4 O), In at 2.15 Å (6 O), In at 2.17 Å (6 O)", "Bader_charge_e": -1.53, "electron's_potential_energy_over_the_mean_at_O_eV": 0.01}}, "search": "11 relaxations at neighbouring places, 29 NEBs and 28 saddles", "hops": [{"hop": "the vacancy moves", "saddles_on_the_way": 4, "at_the_highest": "a rearrangement on the way", "film's_change": {"furthest_move": "O by 1.98 Å", "move_over_0.5_Å": "13 O, 2 Si and 4 In", "bonds_broken": "6 In–O and 1 Si–O", "bonds_made": "7 In–O and 1 Si–O"}, "saddle": {"its_unstable_mode_moves_most": "Si", "moving_O's_metals": "In at 2.16 Å (6 O), In at 2.16 Å (6 O), In at 2.22 Å (6 O)", "atoms_within_3.5_Å_of_the_moving_O_xyz": "O 0.00 0.00 0.00; In 1.72 1.20 0.51; In -1.62 0.30 1.40; In -1.27 -0.02 -1.82; Si 0.87 -2.31 -0.35; O 1.72 -1.87 0.92; O -2.79 0.37 -0.40; O -0.51 -1.58 2.41; O 0.57 0.54 -2.85; Si 1.12 -1.47 2.37; O 1.28 -2.00 -1.84; O -0.50 -3.02 -0.08; O 0.14 2.95 0.87; O 1.71 0.01 2.65; O -1.50 2.12 -2.05; O 3.33 0.11 -0.43; O 1.91 2.67 -1.15", "imaginary_wavenumber_cm⁻¹": 259}, "end": {"metals_about_the_emptied_site": "InSi"}, "end_over_the_start_eV": {"r²SCAN": 0.63, "HSE06": 0.84, "DD-PBE0": 0.89, "HISS": 1.02, "HSE06, relaxed": 0.82}, "barrier_eV": {"r²SCAN": 1.67, "HSE06": 1.88, "DD-PBE0": 1.94, "HISS": 2.16, "HSE06, relaxed": 1.87}, "barrier's_range_across_methods": {"eV": 0.49, "percent_of_their_mean": 26}, "zero-point_change_eV": -0.1, "rates": {"100 °C": {"prefactor_THz": 3700.0, "log10_of_the_rate_per_second": {"r²SCAN": -7.0, "HSE06": -9.8, "DD-PBE0": -10.6, "HISS": -13.6, "HSE06, relaxed": -9.6}, "range_in_decades": 6.6}, "250 °C": {"prefactor_THz": 2800.0, "log10_of_the_rate_per_second": {"r²SCAN": -0.7, "HSE06": -2.7, "DD-PBE0": -3.2, "HISS": -5.4, "HSE06, relaxed": -2.5}, "range_in_decades": 4.7}, "400 °C": {"prefactor_THz": 2500.0, "log10_of_the_rate_per_second": {"r²SCAN": 2.9, "HSE06": 1.3, "DD-PBE0": 0.9, "HISS": -0.8, "HSE06, relaxed": 1.4}, "range_in_decades": 3.7}}, "notes": ["Its prefactor is unusually large, as the modes are much softer at the saddle. The harmonic rate may be too high, or another of its saddles may limit it."]}, {"hop": "the vacancy moves", "saddles_on_the_way": 2, "film's_change": {"furthest_move": "O by 2.17 Å", "move_over_0.5_Å": "12 O, 2 Si and 3 In", "bonds_broken": "7 In–O and 1 Si–O", "bonds_made": "6 In–O and 1 Si–O"}, "saddle": {"its_unstable_mode_moves_most": "Si", "moving_O's_metals": "Si at 1.56 Å (3 O), In at 2.20 Å (6 O)", "atoms_within_3.5_Å_of_the_moving_O_xyz": "O 0.00 0.00 0.00; Si -0.64 0.59 1.29; In -0.81 -0.78 -1.89; O 1.03 -0.03 -2.45; O 0.32 1.07 2.44; In 1.33 -2.34 0.22; O -2.17 0.44 1.58; O 1.54 -1.39 2.03; Si 2.50 -0.11 -1.86; O -2.53 -1.64 -0.91; O 0.17 -2.81 -1.42; O 2.93 -1.35 -0.90; O 2.87 1.34 -1.11", "imaginary_wavenumber_cm⁻¹": 142}, "end": {"metals_about_the_emptied_site": "In2Si"}, "end_over_the_start_eV": {"r²SCAN": 0.59, "HSE06": 0.75, "DD-PBE0": 0.78, "HISS": 0.94, "HSE06, relaxed": 0.72}, "barrier_eV": {"r²SCAN": 1.97, "HSE06": 2.13, "DD-PBE0": 2.16, "HISS": 2.32, "HSE06, relaxed": 2.12}, "barrier's_range_across_methods": {"eV": 0.35, "percent_of_their_mean": 16}, "zero-point_change_eV": -0.06, "rates": {"100 °C": {"prefactor_THz": 890.0, "log10_of_the_rate_per_second": {"r²SCAN": -11.7, "HSE06": -13.8, "DD-PBE0": -14.2, "HISS": -16.4, "HSE06, relaxed": -13.7}, "range_in_decades": 4.7}, "250 °C": {"prefactor_THz": 840.0, "log10_of_the_rate_per_second": {"r²SCAN": -4.1, "HSE06": -5.6, "DD-PBE0": -5.9, "HISS": -7.4, "HSE06, relaxed": -5.5}, "range_in_decades": 3.3}, "400 °C": {"prefactor_THz": 830.0, "log10_of_the_rate_per_second": {"r²SCAN": 0.1, "HSE06": -1.0, "DD-PBE0": -1.2, "HISS": -2.5, "HSE06, relaxed": -1.0}, "range_in_decades": 2.6}}}, {"hop": "the vacancy moves", "saddles_on_the_way": 5, "film's_change": {"furthest_move": "O by 1.69 Å", "move_over_0.5_Å": "14 O, 3 Si and 3 In", "bonds_broken": "11 In–O and 1 Si–O", "bonds_made": "8 In–O and 1 Si–O"}, "saddle": {"its_unstable_mode_moves_most": "O", "moving_O's_metals": "Si at 1.63 Å (4 O), In at 2.07 Å (5 O), In at 2.52 Å (6 O)", "atoms_within_3.5_Å_of_the_moving_O_xyz": "O 0.00 0.00 0.00; Si 1.58 0.17 -0.36; In -1.87 -0.57 -0.68; In 0.45 -2.06 1.39; O 2.24 -1.09 0.43; O 2.00 1.65 0.27; O -1.10 2.18 1.17; O -0.79 -2.59 -0.18; Si -1.23 1.06 2.25; O 2.20 0.29 -1.89; O -2.33 -0.03 2.09; O -2.55 1.23 -1.62; O 0.65 -0.91 3.12; In 0.64 3.31 0.43; O -1.68 -1.27 -2.70", "imaginary_wavenumber_cm⁻¹": 54}, "end": {"metals_about_the_emptied_site": "In3Si"}, "end_over_the_start_eV": {"r²SCAN": 1.26, "HSE06": 1.21, "DD-PBE0": 1.23, "HISS": 1.23}, "barrier_eV": {"r²SCAN": 2.21, "HSE06": 2.38, "DD-PBE0": 2.42, "HISS": 2.62, "HSE06, relaxed": 2.3}, "barrier's_range_across_methods": {"eV": 0.41, "percent_of_their_mean": 17}, "zero-point_change_eV": -0.09, "rates": {"100 °C": {"prefactor_THz": 13000.0, "log10_of_the_rate_per_second": {"r²SCAN": -13.7, "HSE06": -16.0, "DD-PBE0": -16.6, "HISS": -19.3, "HSE06, relaxed": -15.0}, "range_in_decades": 5.6}, "250 °C": {"prefactor_THz": 11000.0, "log10_of_the_rate_per_second": {"r²SCAN": -5.2, "HSE06": -6.9, "DD-PBE0": -7.3, "HISS": -9.2, "HSE06, relaxed": -6.1}, "range_in_decades": 4.0}, "400 °C": {"prefactor_THz": 10000.0, "log10_of_the_rate_per_second": {"r²SCAN": -0.5, "HSE06": -1.8, "DD-PBE0": -2.1, "HISS": -3.6, "HSE06, relaxed": -1.2}, "range_in_decades": 3.1}}, "notes": ["At the end, relaxing in HSE06 led to another structure, with a move of 0.9 Å, so that has no value.", "Its prefactor is unusually large, as the modes are much softer at the saddle. The harmonic rate may be too high, or another of its saddles may limit it."]}]}, {"charge": "0", "start": {"vacant_O_site_in_the_perfect_film": {"its_metals_(and_how_many_O_each_has)": "Si at 1.61 Å (4 O), In at 2.15 Å (6 O), In at 2.17 Å (6 O)", "Bader_charge_e": -1.53, "electron's_potential_energy_over_the_mean_at_O_eV": 0.01}, "trapped_electrons": {"of_the_highest_filled_level": "Si with 3 O has 26% (and gains 1.00 e), In with 5 O has 15% (and gains 0.38 e)", "closest_of_those_metals": "Si–In at 2.81 Å, against 3.55 in the perfect film"}}, "search": "12 relaxations at neighbouring places, 16 NEBs and 19 saddles", "ionising": "It can give electrons to the conduction band. In r²SCAN the lowest such way found has its top 0.21 eV over the start. That is only an upper bound, and has no rate, since the band lies well over its true edge at this k-point.", "hops": "None with a converged saddle and its electrons trapped all the way was found within about 3.5 eV, which doesn't show that there is none.", "notes": ["The search went on past any minimum in which its electrons stayed on the same two metals, or in the same lone pair of a Sn, Sb or Ge, and counted that as its own site."]}], "note_on_the_runs": "A run of rough relaxations has up to four, with the time of all and the steps of the longest.", "run_times": ["rough r²SCAN relaxations of a search, in our DFT code, 6 runs (154 atoms): 363 to 1,399 s each on 4 vCPUs (AMD EPYC, Intel Xeon).", "rough r²SCAN bands, with their saddles and descents, in our DFT code, 45 runs (154 atoms): 217 to 4,672 s each on 4 vCPUs (AMD EPYC, Intel Xeon).", "r²SCAN saddle search and single point, in our DFT code, 5 runs (154 atoms): 145 to 702 s each on 8 vCPUs (AMD EPYC).", "single points in HSE06, DD-PBE0, HISS, with the search for lower states, in our DFT code, 6 runs (154 atoms): 34 to 53 s each on one H100.", "HSE06 saddle search and single point, in our DFT code, 3 runs (154 atoms): 30 to 52 s each on one H100.", "r²SCAN relaxation and single point, in our DFT code, 3 runs (154 atoms): 176 to 221 s each on 8 vCPUs (AMD EPYC).", "HSE06 relaxation and single point, in our DFT code, 3 runs (154 atoms): 20 to 23 s each on one H100.", "the whole cell's rough r²SCAN force constants, by finite differences, in our DFT code, 5 runs (154 atoms): 130 to 167 s each on one H100.", "single points in r²SCAN, HSE06, DD-PBE0, HISS, with the search for lower states, in our DFT code, 3 runs (154 atoms): 36 to 45 s each on one H100."]}